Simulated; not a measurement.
{"material": "F-43m BN(110) on R-3m GeSb₂Te₄(0001)", "family": "junctions of semiconductors and insulators", "design": {"substrate": "GeSb2Te4", "film": "BN F-43m", "fit": 1}, "method": "One abrupt interface between two stoichiometric slabs in vacuum, at 0 K, with the film strained to the substrate. Indices are on the axes of each space group's standard setting. Each crystal was relaxed beforehand in r²SCAN+rVV10 in VASP. The learned potential PET-MAD ranked its faces and endings, and with D3 chose the arrangement, and but for magnetic metals and some other magnets set the film's thinning and inner displacements and each slab's far face, which DFT holds as they are. r²SCAN+rVV10 in our DFT code (PAW, 480 eV, dipole correction) relaxed up to 6 Å on each side of the interface, and the same atoms of each slab alone, for up to three pairs of endings. The values are those of the pair with the highest work of separation less the cost of its two cuts, which is the potential's less what the bare slabs gain in DFT. Band edges are those of the unstrained bulk crystals in HSE06, plus any spin–orbit shift, lined up by the atoms' potentials in each slab's middle, and followed to the interface along any field there. The spin–orbit shifts of GeSb₂Te₄ are HSE06's own, on that build. They're how far the whole zone's edges move, against the mean potential, when the coupling is turned on.", "check_against_measurements": {"summary": "The valence offsets were compared with published measurements on 103 pairs, whatever face was measured, and the conduction offsets on 40, many of them derived from measured gaps. They were 0.91 and 0.93 eV off (root mean square). Half of the valence offsets were within 0.38 eV, but 19 missed by over 1 eV, and the worst by 3.9 eV. Sorted afterwards, those with a face that is said to be made neutral by a partly filled plane, or with a warning of a field, did no better than predicting no change, and those with a gap of over 6 eV were about 1.2 eV off. The work and the dipole are unchecked. About a fifth of the library was added after this comparison: most of its magnets, ordered alloys and semimetals, every crystal of over 24 atoms, and those with Pr, Nd or a noble gas.", "properties": {"valence offset": {"bar": "missed, with a mean error in a change of 0.92 eV, against a bar of 0.35 and 1.76 for predicting no change", "least_change_taken_as_resolved": "0.95 eV"}, "conduction offset": {"bar": "missed, with a mean error in a change of 0.70 eV, against a bar of 0.35 and 1.42 for predicting no change", "least_change_taken_as_resolved": "0.95 eV"}}}, "known_limit": "Our DFT code often warns that a k-mesh, which is shifted off Γ, lacks the crystal's symmetry. For 107 bulk crystals with that warning, the HSE06 gaps were within 0.1 eV of VASP's. Its effect on the slabs is untested.", "warnings": ["GeSb₂Te₄ is a small ordered cell, which stands for a crystal whose mixed atoms are usually disordered. Its gap and band edges may differ from a random one's by a few tenths of an eV.", "Nothing tests how far the two crystals would react in time, or whether this interface could be grown. Other faces, endings or oxygen contents can give very different values."], "caution": "Some of these results are doubtful; see the notes after them.", "substrate": {"formula": "GeSb2Te4", "space_group": "R-3m", "lattice_lengths_A": [4.26, 4.26, 41.25], "face": "(0001)", "cells_in_the_ending": 1, "outer_planes_before_relaxing": "Te, Sb at 1.7 Å", "on_the_relaxed_bare_face": "each element's outermost atom lies at a depth of 0.0 Å for Te, 1.7 Å for Sb and 5.4 Å for Ge", "hse06_gap_eV": 0.12, "r2scan_rvv10_gap_without_spin_orbit_coupling_eV": 0.31, "spin_orbit_coupling_included": true, "bare_ionisation_energy_eV": 4.57, "bare_electron_affinity_eV": 4.44}, "film": {"formula": "BN", "space_group": "F-43m", "lattice_lengths_A": [3.611, 3.611, 3.611], "face": "(110)", "cells_in_the_ending": 1, "outer_planes_before_relaxing": "BN, BN at 1.3 Å, BN at 2.6 Å", "on_the_relaxed_bare_face": "each element's outermost atom lies at a depth of 0.0 Å for N and 0.2 Å for B", "note": "The lattice lengths are the unstrained crystal's, and the bare levels the strained film's.", "hse06_gap_eV": 5.79, "r2scan_rvv10_gap_without_spin_orbit_coupling_eV": 4.96, "spin_orbit_coupling_included": false, "bare_ionisation_energy_eV": 8.09, "bare_electron_affinity_eV": 2.3}, "fit": "8 cells of BN(110) on 5 of GeSb₂Te₄(0001), with [001] along [10-10], in 78.6 Å² and 246 atoms; the film is strained by +4.3% and +2.2% in the plane and −0.4% along its normal", "values": {"valence_offset_eV": -3.24, "conduction_offset_eV": 2.43, "work_of_separation_J_per_m2": 0.36, "shortest_distance_across_A": 3.24, "interface_dipole_eV": 0.28, "alignment": "straddling (type I), with the lower conduction edge in GeSb₂Te₄ and the higher valence edge in GeSb₂Te₄"}, "standard_errors": {}, "definitions": {"valence_offset_eV": "The film's valence edge less the substrate's.", "conduction_offset_eV": "The film's conduction edge less the substrate's.", "work_of_separation_J_per_m2": "The energy to part the interface into two relaxed slabs, with the film still strained.", "shortest_distance_across_A": "The shortest distance between an atom of the substrate and one of the film.", "interface_dipole_eV": "How far joining raises the film's levels against the substrate's, from where a common vacuum level puts them."}, "search": ["the learned potential PET-MAD, with D3's dispersion, relaxed 32 placings, and has a work of separation of 0.36 J/m² for this one", "GeSb₂Te₄ ends, before relaxing and in one cell of its face, in Te, Sb at 1.7 Å", "BN ends, before relaxing and in one cell of its face, in BN, BN at 1.3 Å, BN at 2.6 Å"], "other_endings": [], "bonding": "shortest distance across 3.24 Å (B–Te, the film's atom first); contacts within 1.17 times their covalent radii and 0.7 Å of both atoms' shortest: none", "structure": {"cell_A": [[0.0, 7.378, 0.0], [-10.65, -3.689, 0.0], [0.0, 0.0, 53.76]], "symbols": "Te Sb Te Ge Te Sb Te Te Sb Te Ge Te Sb Te Te Sb Te Ge Te Sb Te Te Sb Te Ge Te Sb Te Te Sb Te Ge Te Sb Te Te Sb Te Ge Te Sb Te Te Sb Te Ge Te Sb Te Te Sb Te Ge Te Sb Te Te Sb Te Ge Te Sb Te Te Sb Te Ge Te Sb Te B N B N B N B N B N B N B N B N B N B N B N B N B N B N B N B N B N B N B N B N B N B N B N B N B N B N B N B N B N B N B N B N B N B N B N B N B N B N B N B N B N B N B N B N B N B N B N B N B N B N B N B N B N B N B N B N B N B N B N B N B N B N B N B N B N B N B N B N B N B N B N B N B N B N B N B N B N B N B N B N B N B N B N B N B N B N B N B N", "substrate_atoms": 70, "positions_from_the_learned_potential_A": [[-8.52, 2.46, 6.92], [-6.38, 1.23, 8.62], [-8.52, 0.0, 10.63], [-8.52, 2.46, 12.29], [-6.39, 1.23, 13.98], [-6.39, 3.69, 15.99], [-8.52, 2.46, 17.69], [-6.39, 1.23, 20.64], [-8.52, 0.0, 22.34], [-8.52, 2.46, 24.35], [-6.39, 1.23, 26.04], [-6.38, 3.68, 27.68], [-8.53, 2.5, 29.7], [-6.44, 1.24, 31.41], [-4.26, 2.46, 6.92], [-2.12, 1.23, 8.62], [-4.26, 0.0, 10.63], [-4.26, 2.46, 12.29], [-2.13, 1.23, 13.98], [-2.13, 3.69, 15.99], [-4.26, 2.46, 17.69], [-2.13, 1.23, 20.64], [-4.26, 0.0, 22.34], [-4.26, 2.46, 24.35], [-2.13, 1.23, 26.04], [-2.14, 3.68, 27.67], [-4.26, 2.5, 29.72], [-2.08, 1.25, 31.4], [-6.39, -1.23, 6.92], [-4.25, 4.92, 8.62], [-6.39, 3.69, 10.63], [-6.39, -1.23, 12.29], [-4.26, 4.92, 13.98], [-4.26, -0.0, 15.99], [-6.39, -1.23, 17.69], [-4.26, 4.92, 20.64], [-6.39, 3.69, 22.34], [-6.39, -1.23, 24.35], [-4.26, 4.92, 26.04], [-4.26, -0.02, 27.68], [-6.4, -1.18, 29.71], [-4.27, 4.93, 31.41], [-10.65, -1.23, 6.92], [-8.51, -2.46, 8.62], [-10.65, -3.69, 10.63], [-10.65, -1.23, 12.29], [-8.52, -2.46, 13.98], [-8.52, -0.0, 15.99], [-10.65, -1.23, 17.69], [-8.52, -2.46, 20.64], [-10.65, -3.69, 22.34], [-10.65, -1.23, 24.35], [-8.52, -2.46, 26.04], [-8.51, -0.01, 27.66], [-10.65, -1.19, 29.69], [-8.55, -2.45, 31.37], [-2.13, 6.15, 6.92], [-10.64, 1.23, 8.62], [-2.13, 3.69, 10.63], [-2.13, 6.15, 12.29], [-0.0, 4.92, 13.98], [-0.0, 7.38, 15.99], [-2.13, 6.15, 17.69], [-0.0, 4.92, 20.64], [-2.13, 3.69, 22.34], [-2.13, 6.15, 24.35], [-0.0, 4.92, 26.04], [-0.01, 7.37, 27.66], [-2.13, 6.2, 29.71], [-10.62, 1.24, 31.37], [-6.95, -0.03, 46.63], [-8.28, -0.67, 46.84], [-8.28, -1.68, 45.66], [-6.95, 4.81, 45.64], [-6.95, 3.85, 44.32], [-8.28, -0.76, 44.33], [-8.28, -1.67, 43.07], [-6.95, 4.78, 43.07], [-6.95, 0.17, 41.8], [-8.28, -0.75, 41.8], [-8.28, -1.67, 40.53], [-6.95, 4.78, 40.53], [-6.95, 3.86, 39.26], [-8.28, -0.75, 39.26], [-8.28, -1.67, 37.98], [-6.95, 4.78, 37.98], [-6.95, 3.85, 36.74], [-8.28, -0.75, 36.72], [-8.28, -1.66, 35.4], [-6.95, 4.82, 35.4], [-6.95, 3.68, 34.42], [-8.28, -0.65, 34.21], [-6.95, 3.66, 46.63], [-8.28, 3.02, 46.84], [-8.28, 2.01, 45.66], [-6.95, 1.12, 45.64], [-6.95, 0.17, 44.32], [-8.28, 2.93, 44.33], [-8.28, 2.02, 43.07], [-6.95, 1.09, 43.07], [-6.95, 3.86, 41.8], [-8.28, 2.94, 41.8], [-8.28, 2.02, 40.53], [-6.95, 1.09, 40.53], [-6.95, 0.17, 39.26], [-8.28, 2.94, 39.26], [-8.28, 2.02, 37.98], [-6.95, 1.09, 37.98], [-6.95, 0.17, 36.74], [-8.28, 2.93, 36.72], [-8.28, 2.02, 35.4], [-6.95, 1.13, 35.41], [-6.95, -0.0, 34.41], [-8.28, 3.02, 34.21], [-9.61, -0.03, 46.63], [-0.29, 3.02, 46.84], [-0.29, 2.01, 45.66], [-9.61, -2.57, 45.64], [-9.61, 3.85, 44.32], [-0.29, 2.93, 44.33], [-0.29, 2.02, 43.07], [-9.61, -2.6, 43.07], [-9.61, 0.17, 41.8], [-0.29, 2.94, 41.8], [-0.29, 2.02, 40.53], [-9.61, -2.6, 40.53], [-9.61, 3.86, 39.26], [-0.29, 2.94, 39.26], [-0.29, 2.02, 37.98], [-9.61, -2.6, 37.98], [-9.61, 3.86, 36.74], [-0.29, 2.94, 36.72], [-0.29, 2.02, 35.41], [-9.61, -2.57, 35.41], [-9.61, 3.67, 34.43], [-0.29, 3.02, 34.21], [-9.61, 3.66, 46.63], [-0.29, 6.71, 46.84], [-0.29, 5.7, 45.66], [-9.61, 1.12, 45.64], [-9.61, 0.17, 44.32], [-0.29, 6.62, 44.33], [-0.29, 5.71, 43.07], [-9.61, 1.09, 43.07], [-9.61, 3.86, 41.8], [-0.29, 6.63, 41.8], [-0.29, 5.71, 40.53], [-9.61, 1.09, 40.53], [-9.61, 0.17, 39.26], [-0.29, 6.63, 39.26], [-0.29, 5.71, 37.98], [-9.61, 1.09, 37.98], [-9.61, 0.17, 36.74], [-0.29, 6.63, 36.72], [-0.29, 5.71, 35.41], [-9.61, 1.13, 35.41], [-9.61, -0.01, 34.42], [-0.3, 6.72, 34.22], [-1.62, 3.66, 46.63], [-2.95, 3.02, 46.84], [-2.95, 2.01, 45.66], [-1.62, 1.12, 45.64], [-1.62, 0.17, 44.32], [-2.95, 2.93, 44.33], [-2.95, 2.02, 43.07], [-1.62, 1.09, 43.07], [-1.62, 3.86, 41.8], [-2.95, 2.94, 41.8], [-2.95, 2.02, 40.53], [-1.62, 1.09, 40.53], [-1.62, 0.17, 39.26], [-2.95, 2.94, 39.26], [-2.95, 2.02, 37.98], [-1.62, 1.09, 37.98], [-1.63, 0.17, 36.74], [-2.96, 2.94, 36.72], [-2.96, 2.02, 35.41], [-1.62, 1.13, 35.41], [-1.63, -0.0, 34.42], [-2.96, 3.02, 34.22], [-1.62, -0.03, 46.63], [-2.95, -0.67, 46.84], [-2.95, 5.7, 45.66], [-1.62, 4.81, 45.64], [-1.62, 3.85, 44.32], [-2.95, -0.76, 44.33], [-2.95, 5.71, 43.07], [-1.62, 4.78, 43.07], [-1.62, 0.17, 41.8], [-2.95, -0.75, 41.8], [-2.95, 5.71, 40.53], [-1.62, 4.78, 40.53], [-1.62, 3.86, 39.26], [-2.95, -0.75, 39.26], [-2.95, 5.71, 37.98], [-1.62, 4.78, 37.98], [-1.62, 3.86, 36.74], [-2.95, -0.75, 36.72], [-2.95, 5.71, 35.4], [-1.62, 4.81, 35.4], [-1.63, 3.66, 34.42], [-2.96, -0.66, 34.22], [-4.28, 3.66, 46.63], [-5.62, 3.02, 46.84], [-5.62, 2.01, 45.66], [-4.28, 1.12, 45.64], [-4.28, 0.17, 44.32], [-5.62, 2.93, 44.33], [-5.62, 2.02, 43.07], [-4.28, 1.09, 43.07], [-4.28, 3.86, 41.8], [-5.62, 2.94, 41.8], [-5.62, 2.02, 40.53], [-4.28, 1.09, 40.53], [-4.28, 0.17, 39.26], [-5.62, 2.94, 39.26], [-5.62, 2.02, 37.98], [-4.28, 1.09, 37.98], [-4.29, 0.16, 36.74], [-5.62, 2.94, 36.72], [-5.62, 2.02, 35.41], [-4.28, 1.13, 35.41], [-4.29, -0.02, 34.42], [-5.62, 3.03, 34.22], [-4.28, -0.03, 46.63], [-5.62, -0.67, 46.84], [-5.62, -1.68, 45.66], [-4.28, 4.81, 45.64], [-4.28, 3.85, 44.32], [-5.62, -0.76, 44.33], [-5.62, -1.67, 43.07], [-4.28, 4.78, 43.07], [-4.28, 0.17, 41.8], [-5.62, -0.75, 41.8], [-5.62, -1.67, 40.53], [-4.28, 4.78, 40.53], [-4.28, 3.86, 39.26], [-5.62, -0.75, 39.26], [-5.62, -1.67, 37.98], [-4.28, 4.78, 37.98], [-4.29, 3.86, 36.74], [-5.62, -0.75, 36.72], [-5.62, -1.67, 35.41], [-4.29, 4.82, 35.41], [-4.29, 3.68, 34.41], [-5.62, -0.67, 34.21]], "relaxed_positions_A": [[-8.52, 2.46, 6.92], [-6.38, 1.23, 8.62], [-8.52, 0.0, 10.63], [-8.52, 2.46, 12.29], [-6.39, 1.23, 13.98], [-6.39, 3.69, 15.99], [-8.52, 2.46, 17.69], [-6.39, 1.23, 20.64], [-8.52, 0.0, 22.34], [-8.52, 2.46, 24.35], [-6.39, 1.23, 26.04], [-6.38, 3.68, 27.72], [-8.53, 2.52, 29.7], [-6.44, 1.26, 31.41], [-4.26, 2.46, 6.92], [-2.12, 1.23, 8.62], [-4.26, 0.0, 10.63], [-4.26, 2.46, 12.29], [-2.13, 1.23, 13.98], [-2.13, 3.69, 15.99], [-4.26, 2.46, 17.69], [-2.13, 1.23, 20.64], [-4.26, 0.0, 22.34], [-4.26, 2.46, 24.35], [-2.13, 1.23, 26.04], [-2.15, 3.68, 27.72], [-4.26, 2.53, 29.74], [-2.09, 1.26, 31.42], [-6.39, -1.23, 6.92], [-4.25, 4.92, 8.62], [-6.39, 3.69, 10.63], [-6.39, -1.23, 12.29], [-4.26, 4.92, 13.98], [-4.26, 0.0, 15.99], [-6.39, -1.23, 17.69], [-4.26, 4.92, 20.64], [-6.39, 3.69, 22.34], [-6.39, -1.23, 24.35], [-4.26, 4.92, 26.04], [-4.26, -0.0, 27.73], [-6.4, -1.16, 29.73], [-4.27, 4.95, 31.43], [-10.65, -1.23, 6.92], [-8.51, -2.46, 8.62], [-10.65, -3.69, 10.63], [-10.65, -1.23, 12.29], [-8.52, -2.46, 13.98], [-8.52, 0.0, 15.99], [-10.65, -1.23, 17.69], [-8.52, -2.46, 20.64], [-10.65, -3.69, 22.34], [-10.65, -1.23, 24.35], [-8.52, -2.46, 26.04], [-8.51, -0.01, 27.7], [-10.65, -1.17, 29.7], [-8.55, -2.44, 31.39], [-2.13, 6.15, 6.92], [-10.64, 1.23, 8.62], [-2.13, 3.69, 10.63], [-2.13, 6.15, 12.29], [0.0, 4.92, 13.98], [0.0, 7.38, 15.99], [-2.13, 6.15, 17.69], [0.0, 4.92, 20.64], [-2.13, 3.69, 22.34], [-2.13, 6.15, 24.35], [0.0, 4.92, 26.04], [-0.02, 7.37, 27.7], [-2.12, 6.22, 29.73], [-10.63, 1.24, 31.39], [-6.95, 0.02, 46.68], [-8.28, -0.62, 46.88], [-8.28, -1.63, 45.7], [-6.95, 4.86, 45.69], [-6.95, 3.9, 44.36], [-8.28, -0.71, 44.38], [-8.28, -1.63, 43.12], [-6.95, 4.83, 43.12], [-6.95, 0.22, 41.84], [-8.28, -0.71, 41.84], [-8.28, -1.63, 40.57], [-6.95, 4.83, 40.57], [-6.95, 3.91, 39.3], [-8.28, -0.71, 39.3], [-8.28, -1.63, 38.03], [-6.95, 4.83, 38.03], [-6.95, 3.9, 36.78], [-8.28, -0.71, 36.77], [-8.28, -1.63, 35.44], [-6.95, 4.85, 35.45], [-6.95, 3.71, 34.45], [-8.28, -0.62, 34.26], [-6.95, 3.71, 46.68], [-8.28, 3.07, 46.88], [-8.28, 2.06, 45.7], [-6.95, 1.17, 45.69], [-6.95, 0.21, 44.36], [-8.28, 2.98, 44.38], [-8.28, 2.06, 43.12], [-6.95, 1.14, 43.12], [-6.95, 3.91, 41.84], [-8.28, 2.98, 41.84], [-8.28, 2.06, 40.57], [-6.95, 1.14, 40.57], [-6.95, 0.22, 39.3], [-8.28, 2.98, 39.3], [-8.28, 2.06, 38.03], [-6.95, 1.14, 38.03], [-6.95, 0.21, 36.78], [-8.28, 2.97, 36.77], [-8.28, 2.05, 35.43], [-6.95, 1.16, 35.46], [-6.95, 0.04, 34.43], [-8.28, 3.06, 34.26], [-9.61, 0.02, 46.68], [-0.29, 3.07, 46.88], [-0.29, 2.06, 45.7], [-9.61, -2.52, 45.69], [-9.61, 3.9, 44.36], [-0.29, 2.98, 44.38], [-0.29, 2.06, 43.12], [-9.61, -2.55, 43.12], [-9.61, 0.22, 41.84], [-0.29, 2.98, 41.84], [-0.29, 2.06, 40.57], [-9.61, -2.55, 40.57], [-9.61, 3.91, 39.3], [-0.29, 2.98, 39.3], [-0.29, 2.06, 38.03], [-9.61, -2.55, 38.03], [-9.61, 3.9, 36.78], [-0.29, 2.98, 36.78], [-0.29, 2.06, 35.44], [-9.61, -2.52, 35.45], [-9.61, 3.73, 34.44], [-0.29, 3.06, 34.27], [-9.61, 3.71, 46.68], [-0.29, 6.76, 46.88], [-0.29, 5.75, 45.7], [-9.61, 1.17, 45.69], [-9.61, 0.21, 44.36], [-0.29, 6.67, 44.38], [-0.29, 5.75, 43.12], [-9.61, 1.14, 43.12], [-9.61, 3.91, 41.84], [-0.29, 6.67, 41.84], [-0.29, 5.75, 40.57], [-9.61, 1.14, 40.57], [-9.61, 0.22, 39.3], [-0.29, 6.67, 39.3], [-0.29, 5.75, 38.03], [-9.61, 1.14, 38.03], [-9.61, 0.21, 36.78], [-0.29, 6.67, 36.77], [-0.29, 5.75, 35.43], [-9.61, 1.17, 35.45], [-9.61, 0.03, 34.45], [-0.29, 6.76, 34.26], [-1.62, 3.71, 46.68], [-2.95, 3.07, 46.88], [-2.95, 2.06, 45.7], [-1.62, 1.17, 45.69], [-1.62, 0.21, 44.36], [-2.95, 2.98, 44.38], [-2.95, 2.06, 43.12], [-1.62, 1.14, 43.12], [-1.62, 3.91, 41.84], [-2.95, 2.98, 41.84], [-2.95, 2.06, 40.57], [-1.62, 1.14, 40.57], [-1.62, 0.22, 39.3], [-2.95, 2.98, 39.3], [-2.95, 2.06, 38.03], [-1.62, 1.14, 38.03], [-1.62, 0.21, 36.78], [-2.96, 2.98, 36.77], [-2.95, 2.06, 35.44], [-1.62, 1.16, 35.46], [-1.63, 0.04, 34.44], [-2.95, 3.06, 34.26], [-1.62, 0.02, 46.68], [-2.95, -0.62, 46.88], [-2.95, 5.75, 45.7], [-1.62, 4.86, 45.69], [-1.62, 3.9, 44.36], [-2.95, -0.71, 44.38], [-2.95, 5.75, 43.12], [-1.62, 4.83, 43.12], [-1.62, 0.22, 41.84], [-2.95, -0.71, 41.84], [-2.95, 5.75, 40.57], [-1.62, 4.83, 40.57], [-1.62, 3.91, 39.3], [-2.95, -0.71, 39.3], [-2.95, 5.75, 38.03], [-1.62, 4.83, 38.03], [-1.62, 3.9, 36.78], [-2.96, -0.71, 36.77], [-2.95, 5.74, 35.44], [-1.62, 4.85, 35.45], [-1.62, 3.71, 34.45], [-2.96, -0.63, 34.26], [-4.29, 3.71, 46.68], [-5.62, 3.07, 46.88], [-5.62, 2.06, 45.7], [-4.29, 1.17, 45.69], [-4.29, 0.21, 44.36], [-5.62, 2.98, 44.38], [-5.62, 2.06, 43.12], [-4.29, 1.14, 43.12], [-4.29, 3.91, 41.84], [-5.62, 2.98, 41.84], [-5.62, 2.06, 40.57], [-4.29, 1.14, 40.57], [-4.29, 0.22, 39.3], [-5.62, 2.98, 39.3], [-5.62, 2.06, 38.03], [-4.29, 1.14, 38.03], [-4.28, 0.21, 36.78], [-5.62, 2.98, 36.77], [-5.62, 2.06, 35.44], [-4.29, 1.17, 35.46], [-4.28, 0.03, 34.46], [-5.62, 3.06, 34.26], [-4.29, 0.02, 46.68], [-5.62, -0.62, 46.88], [-5.62, -1.63, 45.7], [-4.29, 4.86, 45.69], [-4.29, 3.9, 44.36], [-5.62, -0.71, 44.38], [-5.62, -1.63, 43.12], [-4.29, 4.83, 43.12], [-4.29, 0.22, 41.84], [-5.62, -0.71, 41.84], [-5.62, -1.63, 40.57], [-4.29, 4.83, 40.57], [-4.29, 3.91, 39.3], [-5.62, -0.71, 39.3], [-5.62, -1.63, 38.03], [-4.29, 4.83, 38.03], [-4.29, 3.9, 36.77], [-5.61, -0.71, 36.77], [-5.62, -1.63, 35.44], [-4.29, 4.86, 35.45], [-4.29, 3.73, 34.43], [-5.61, -0.63, 34.26]], "largest_force_eV_per_A": 0.21}, "notes_on_the_results": {"warnings": ["Spin–orbit coupling may close or invert GeSb₂Te₄'s gap, so its edges may be out by a few tenths of an eV.", "The comparison with measurements had no search of the whole zone, and took every spin–orbit shift from r²SCAN, so it doesn't test how the edges of GeSb₂Te₄ are found here."]}, "run_times": ["structure search with the learned potential PET-MAD and D3 (246 atoms): 702 s on 16 vCPUs (Intel Xeon).", "r²SCAN+rVV10 potentials and edges of a bulk crystal in our DFT code, 2 runs (2 to 7 atoms): 5 to 18 s each on 16 vCPUs (AMD EPYC, Intel Xeon).", "HSE06 band edges of a bulk crystal in our DFT code, 2 runs (2 to 7 atoms): 6 to 31 s each on 16 vCPUs (AMD EPYC).", "r²SCAN+rVV10 relaxation of a slab in our DFT code, 3 runs (70 to 246 atoms): 39 to 1,292 s each on 16 vCPUs (AMD EPYC, Intel Xeon).", "r²SCAN+rVV10 single point of a slab in our DFT code, 3 runs (70 to 246 atoms): 30 to 328 s each on 16 vCPUs (AMD EPYC, Intel Xeon).", "HSE06 band edges of GeSb₂Te₄, at listed points and over the zone, in our DFT code (7 atoms): 35 s on 16 vCPUs (Intel Xeon).", "HSE06 band edges of GeSb₂Te₄ over the zone, without and with spin–orbit coupling, each started from r²SCAN, in our DFT code (7 atoms): 131 s on 16 vCPUs (Intel Xeon).", "HSE06 band edges of BN, at listed points and over the zone, in our DFT code (2 atoms): 7 s on 16 vCPUs (AMD EPYC)."]}